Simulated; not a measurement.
{"material": "P-4m2 InGaP₂(100) [zincblende (110)] on Pm-3m SrTiO₃(110)", "family": "junctions of semiconductors and insulators", "design": {"substrate": "SrTiO3", "film": "InGaP2", "fit": 1}, "method": "One abrupt interface between two stoichiometric slabs in vacuum, at 0 K, with the film strained to the substrate. Indices are on the axes of each space group's standard setting. Each crystal was relaxed beforehand in r²SCAN+rVV10 in VASP. The learned potential PET-MAD ranked its faces and endings, and with D3 chose the arrangement, and but for magnetic metals and some other magnets set the film's thinning and inner displacements and each slab's far face, which DFT holds as they are. r²SCAN+rVV10 in our DFT code (PAW, 480 eV, dipole correction) relaxed up to 6 Å on each side of the interface, and the same atoms of each slab alone, for up to three pairs of endings. The values are those of the pair with the highest work of separation less the cost of its two cuts, which is the potential's less what the bare slabs gain in DFT. Band edges are those of the unstrained bulk crystals in HSE06, plus any spin–orbit shift from r²SCAN in VASP, lined up by the atoms' potentials in each slab's middle, and followed to the interface along any field there.", "check_against_measurements": {"summary": "The valence offsets were compared with published measurements on 103 pairs, whatever face was measured, and the conduction offsets on 40, many of them derived from measured gaps. They were 0.91 and 0.93 eV off (root mean square). Half of the valence offsets were within 0.38 eV, but 19 missed by over 1 eV, and the worst by 3.9 eV. Sorted afterwards, those with a face that is said to be made neutral by a partly filled plane, or with a warning of a field, did no better than predicting no change, and those with a gap of over 6 eV were about 1.2 eV off. The work and the dipole are unchecked. About a fifth of the library was added after this comparison: most of its magnets, ordered alloys and semimetals, every crystal of over 24 atoms, and those with Pr, Nd or a noble gas.", "properties": {"valence offset": {"bar": "missed, with a mean error in a change of 0.92 eV, against a bar of 0.35 and 1.76 for predicting no change", "least_change_taken_as_resolved": "0.95 eV"}, "conduction offset": {"bar": "missed, with a mean error in a change of 0.70 eV, against a bar of 0.35 and 1.42 for predicting no change", "least_change_taken_as_resolved": "0.95 eV"}}}, "warnings": ["Under this face, InGaP₂'s ordered cell has planes with unlike shares of In and Ga, where a random alloy's are alike. So its bare levels and the values belong to this ordering and ending, and needn't be the alloy's.", "InGaP₂ is a small ordered cell, which stands for a crystal whose mixed atoms are usually disordered. Its gap and band edges may differ from a random one's by a few tenths of an eV.", "Nothing tests how far the two crystals would react in time, or whether this interface could be grown. Other faces, endings or oxygen contents can give very different values."], "caution": "Some of these results are doubtful; see the notes after them.", "substrate": {"formula": "SrTiO3", "space_group": "Pm-3m", "lattice_lengths_A": [3.902, 3.902, 3.902], "face": "(110)", "cells_in_the_ending": 1, "outer_planes_before_relaxing": "O, SrTiO at 1.4 Å, O₂ at 2.8 Å (the cut goes through a plane of O₂, and leaves it partly filled, with O)", "on_the_relaxed_bare_face": "each element's outermost atom lies at a depth of 0.0 Å for O, 1.0 Å for Ti and 1.0 Å for Sr", "hse06_gap_eV": 3.34, "r2scan_rvv10_gap_without_spin_orbit_coupling_eV": 2.27, "spin_orbit_coupling_included": true, "bare_ionisation_energy_eV": 7.16, "bare_electron_affinity_eV": 3.83}, "film": {"formula": "InGaP2", "space_group": "P-4m2", "lattice_lengths_A": [3.985, 3.985, 5.709], "face": "(100)", "cells_in_the_ending": 1, "outer_planes_before_relaxing": "InP, GaP at 2.0 Å", "on_the_relaxed_bare_face": "each element's outermost atom lies at a depth of 0.0 Å for P, 0.6 Å for In and 2.2 Å for Ga", "note": "The lattice lengths are the unstrained crystal's, and the bare levels the strained film's.", "hse06_gap_eV": 1.78, "r2scan_rvv10_gap_without_spin_orbit_coupling_eV": 1.39, "spin_orbit_coupling_included": true, "bare_ionisation_energy_eV": 5.33, "bare_electron_affinity_eV": 3.55}, "fit": "1 cell of InGaP₂(100) on 1 of SrTiO₃(110), with [010] along [001], in 21.5 Å² and 59 atoms; the film is strained by −2.1% and −3.4% in the plane and +2.1% along its normal", "values": {"valence_offset_eV": 2.94, "conduction_offset_eV": 1.39, "work_of_separation_J_per_m2": 1.19, "shortest_distance_across_A": 2.21, "interface_dipole_eV": 1.11, "alignment": "staggered (type II), with the lower conduction edge in SrTiO₃ and the higher valence edge in InGaP₂"}, "standard_errors": {"valence_offset_eV": 0.2, "conduction_offset_eV": 0.2, "interface_dipole_eV": 0.3, "shortest_distance_across_A": 0.12}, "definitions": {"valence_offset_eV": "The film's valence edge less the substrate's.", "conduction_offset_eV": "The film's conduction edge less the substrate's.", "work_of_separation_J_per_m2": "The energy to part the interface into two relaxed slabs, with the film still strained.", "shortest_distance_across_A": "The shortest distance between an atom of the substrate and one of the film.", "interface_dipole_eV": "How far joining raises the film's levels against the substrate's, from where a common vacuum level puts them.", "standard_errors": "Rough allowances for tied endings, a field in a slab, charge in r²SCAN's bands or a semimetal's gap on the k-mesh. They aren't statistical, and leave out the method's own error."}, "search": ["the learned potential PET-MAD, with D3's dispersion, relaxed 32 placings of 2 pairs of endings, and has a work of separation of 1.26 J/m² for this one", "SrTiO₃ ends, before relaxing and in one cell of its face, in O, SrTiO at 1.4 Å, O₂ at 2.8 Å (the cut goes through a plane of O₂, and leaves it partly filled, with O)", "InGaP₂ ends, before relaxing and in one cell of its face, in InP, GaP at 2.0 Å", "InGaP₂'s indices are on its ordered cell's axes, and its (100) is the (110) face of its parent zincblende"], "other_endings": ["in the same DFT with InGaP₂ ending in GaP, InP at 2.0 Å, which ranks 0.01 J/m² behind: valence offset +3.03 eV, conduction offset +1.47 eV, dipole +1.56 eV and work of separation 1.18 J/m², with a bare ionisation energy of 5.70 eV for InGaP₂ and Ga–O nearest across (its joined cell's furthest atom, of O, moved 0.52 Å; less sure, for charge in r²SCAN's own bands)", "another pair of endings ties with the first, in this ranking or in the potential's alone, so its values could have come first"], "bonding": "shortest distance across 2.21 Å (In–O, the film's atom first); contacts within 1.17 times their covalent radii and 0.7 Å of both atoms' shortest: In–O 4.6 per nm² at 2.21 Å, P–Sr 4.6 per nm² at 3.10 Å", "structure": {"cell_A": [[3.902, 0.0, 0.0], [0.0, 5.518, 0.0], [0.0, 0.0, 57.6]], "symbols": "O Sr Ti O O O Sr Ti O O O Sr Ti O O O Sr Ti O O O Sr Ti O O O Sr Ti O O O Sr Ti O O Ga P In P Ga P In P Ga P In P Ga P In P Ga P In P Ga P In P", "substrate_atoms": 35, "positions_from_the_learned_potential_A": [[1.95, 4.44, 7.18], [0.0, 0.07, 8.26], [1.95, 3.03, 8.21], [0.0, 2.6, 8.08], [1.95, 1.2, 9.5], [1.95, 3.96, 9.76], [0.0, 2.79, 11.03], [1.95, 0.07, 10.99], [0.0, 5.5, 10.99], [1.95, 4.14, 12.38], [1.95, 1.38, 12.38], [0.0, 0.0, 13.76], [1.95, 2.76, 13.76], [0.0, 2.76, 13.76], [1.95, 1.38, 15.14], [1.95, 4.14, 15.14], [0.0, 2.76, 16.52], [1.95, 0.0, 16.52], [0.0, 0.0, 16.52], [1.95, 4.14, 17.9], [1.95, 1.38, 17.9], [0.0, 0.0, 19.28], [1.95, 2.76, 19.28], [0.0, 2.76, 19.28], [1.95, 1.43, 20.78], [1.96, 4.19, 20.59], [3.89, 2.78, 21.92], [1.92, 0.01, 22.06], [0.01, 5.48, 22.04], [1.95, 3.84, 23.19], [1.96, 0.96, 23.73], [3.9, 5.37, 24.98], [1.92, 2.75, 24.59], [0.01, 2.56, 24.6], [1.97, 3.98, 25.96], [0.06, 0.0, 49.7], [2.01, 4.47, 50.42], [2.02, 3.15, 48.22], [0.07, 1.6, 48.02], [0.06, 0.34, 46.01], [2.01, 4.56, 46.09], [2.01, 3.14, 44.02], [0.06, 1.59, 44.02], [0.06, 0.37, 41.99], [2.01, 4.6, 41.99], [2.01, 3.14, 39.95], [0.06, 1.59, 39.95], [0.06, 0.37, 37.92], [2.01, 4.6, 37.92], [2.01, 3.14, 35.88], [0.06, 1.59, 35.88], [0.06, 0.37, 33.85], [2.01, 4.6, 33.85], [2.01, 3.14, 31.8], [0.06, 1.59, 31.84], [0.06, 0.4, 29.77], [2.01, 4.61, 29.79], [2.01, 3.0, 27.89], [0.05, 1.46, 27.7]], "relaxed_positions_A": [[1.95, 4.44, 7.18], [0.0, 0.07, 8.26], [1.95, 3.03, 8.21], [0.0, 2.6, 8.08], [1.95, 1.2, 9.5], [1.95, 3.96, 9.76], [0.0, 2.79, 11.03], [1.95, 0.07, 10.99], [0.0, 5.5, 10.99], [1.95, 4.14, 12.38], [1.95, 1.38, 12.38], [0.0, 0.0, 13.76], [1.95, 2.76, 13.76], [0.0, 2.76, 13.76], [1.95, 1.38, 15.14], [1.95, 4.14, 15.14], [0.0, 2.76, 16.52], [1.95, 0.0, 16.52], [0.0, 0.0, 16.52], [1.95, 4.14, 17.9], [1.95, 1.38, 17.9], [0.0, 0.0, 19.28], [1.95, 2.76, 19.28], [0.0, 2.76, 19.28], [1.95, 1.42, 20.75], [1.95, 4.18, 20.58], [3.9, 2.77, 21.94], [1.96, 0.01, 22.07], [0.0, 5.49, 22.01], [1.95, 3.85, 23.17], [1.96, 0.97, 23.69], [3.9, 5.39, 24.99], [1.91, 2.77, 24.61], [0.01, 2.58, 24.57], [1.97, 4.03, 25.93], [0.05, 0.01, 49.7], [2.0, 4.49, 50.42], [2.01, 3.16, 48.22], [0.06, 1.61, 48.02], [0.06, 0.35, 46.01], [2.01, 4.57, 46.09], [2.0, 3.15, 44.02], [0.05, 1.6, 44.02], [0.05, 0.38, 41.98], [2.0, 4.61, 41.99], [2.0, 3.15, 39.95], [0.05, 1.6, 39.95], [0.05, 0.38, 37.91], [2.0, 4.61, 37.92], [2.0, 3.15, 35.88], [0.05, 1.6, 35.88], [0.05, 0.38, 33.85], [2.0, 4.61, 33.85], [2.0, 3.15, 31.81], [0.05, 1.6, 31.81], [0.05, 0.42, 29.75], [2.0, 4.63, 29.78], [2.0, 3.01, 27.89], [0.05, 1.47, 27.65]], "largest_force_eV_per_A": 0.079}, "notes_on_the_results": {"warnings": ["SrTiO₃'s bare levels, and so the dipole, are those of its partly filled plane, and may be far from a real surface's. So may the line-up, where the crystals hardly bond.", "In r²SCAN's narrower gaps the two crystals' bands overlap, so charge that passes between them may make the offsets too small."]}, "run_times": ["structure search with the learned potential PET-MAD and D3 (59 atoms): 167 s on 16 vCPUs (AMD EPYC).", "r²SCAN+rVV10 potentials and edges of a bulk crystal in our DFT code, 2 runs (4 to 5 atoms): 4 to 5 s each on 16 vCPUs (AMD EPYC).", "HSE06 band edges of a bulk crystal in our DFT code, 2 runs (4 to 5 atoms): 5 to 8 s each on 16 vCPUs (AMD EPYC, Intel Xeon).", "r²SCAN+rVV10 relaxation of a slab in our DFT code, 5 runs (24 to 59 atoms): 20 to 168 s each on 16 vCPUs (AMD EPYC).", "r²SCAN+rVV10 single point of a slab in our DFT code, 5 runs (24 to 59 atoms): 12 to 64 s each on 16 vCPUs (AMD EPYC)."]}